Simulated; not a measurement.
{"series": "Core-level shifts of the host's atoms around a guest on a site of Ge next to Sn on a site of Ge in germanium", "what_changes": "the guest and the charge, and with them at times the shape or the kind of site", "about": "These values are gathered from the members' own records, and the series may have further members that aren't given here. A pair of members is compared in the methods that have both. The methods disagree on it if two put it in opposite orders, each by more than any stated margin, and it's otherwise too close to tell if one is within that margin. Signs are counted likewise. A percentage is null where the mean size is within the margin. Agreement between methods doesn't show that they're right.", "quantities": [{"quantity": "the Ge 2p shift of the defect's own Ge, or else of the one whose bonds it changes most, or if our count of bonds finds none, of the one within 5.5 Å that has the largest initial-state shift, against its own site in the perfect crystal (or, if it's on none, the mean of the sites), in eV", "methods_and_checks": ["Each is a ΔSCF shift in VASP, with a whole core hole, on r²SCAN's structure in a cell of 216 sites, and is positive for a higher binding energy. A small v is a vacancy. This method missed its lab check: r²SCAN's shifts of hosts' atoms were a mean 56% off those measured for the same bonds at surfaces, at interfaces and in films, mostly too large at charged defects and too small at neutral ones, and its shifts of guests were 89% off. That of Si–H in silicon had the wrong sign, and no metal's line was checked. With one k-point, atoms that should be alike beside a deep defect in silicon can differ in their places and shifts, and the most shifted of them is the one given. This host's narrow gap probably gives it the same error."], "members": [{"member": "As_Ge–Sn_Ge(+1)", "note": "The Ge is on or near a site of its own, 2.5 Å from the nearest part of the defect, and has 3 Ge at 2.45 to 2.46 Å and 1 As at 2.48 Å.", "r²SCAN": 0.54, "HSE06": 0.56, "PBEsol": 0.49}, {"member": "B_Ge–Sn_Ge(-1)", "note": "The Ge is on or near a site of its own, 2.6 Å from the nearest part of the defect, and has 3 Ge at 2.44 to 2.45 Å and 1 Sn at 2.61 Å.", "r²SCAN": -0.35, "HSE06": -0.35, "PBEsol": -0.32}, {"member": "Bi_Ge–Sn_Ge(+1)", "note": "The Ge is on or near a site of its own, 2.7 Å from the nearest part of the defect, and has 3 Ge at 2.43 to 2.44 Å and 1 Bi at 2.67 Å.", "r²SCAN": 0.35, "HSE06": 0.37, "PBEsol": 0.32}, {"member": "C_Ge–Sn_Ge(0)", "note": "The Ge is on or near a site of its own, 2.1 Å from the nearest part of the defect, and has 1 C at 2.08 Å and 3 Ge at 2.48 to 2.50 Å.", "r²SCAN": 0.34, "HSE06": 0.36, "PBEsol": 0.3}, {"member": "N_Ge–Sn_Ge(+1)", "note": "The Ge is on or near a site of its own, 2.1 Å from the nearest part of the defect, and has 1 N at 2.09 Å and 3 Ge at 2.49 to 2.52 Å. With the hole the lowest empty level lies only 0.05 eV in r²SCAN above the highest filled one, at this k-point. So some charge may have fallen towards that hole, or another final state may lie close by, and this shift is less sure.", "r²SCAN": 0.81, "HSE06": 0.89}, {"member": "N_Ge–Sn_Ge(-1)", "note": "The Ge is on or near a site of its own, 1.9 Å from the nearest part of the defect, and has 1 N at 1.91 Å and 3 Ge at 2.44 to 2.55 Å.", "r²SCAN": 0.17, "HSE06": 0.19, "PBEsol": 0.14}, {"member": "P_Ge–Sn_Ge(+1)", "note": "The Ge is on or near a site of its own, 2.4 Å from the nearest part of the defect, and has 1 P at 2.41 Å and 3 Ge at 2.45 to 2.47 Å.", "r²SCAN": 0.6, "HSE06": 0.62, "PBEsol": 0.54}, {"member": "S_Ge–Sn_Ge(+2)", "note": "The Ge is on or near a site of its own, 2.5 Å from the nearest part of the defect, and has 3 Ge at 2.45 to 2.46 Å and 1 S at 2.50 Å. With the hole the lowest empty level lies only 0.06 eV in r²SCAN above the highest filled one, at this k-point, and the far atoms feel only part of the charge that they do of a hole in the perfect crystal (51% in r²SCAN). So some charge may have fallen towards that hole, or another final state may lie close by, and this shift is less sure.", "r²SCAN": 0.96, "HSE06": 1.12}, {"member": "Sb_Ge–Sn_Ge(+1)", "note": "The Ge is on or near a site of its own, 2.6 Å from the nearest part of the defect, and has 3 Ge at 2.44 to 2.45 Å and 1 Sb at 2.61 Å.", "r²SCAN": 0.42, "HSE06": 0.44, "PBEsol": 0.39}, {"member": "Si_Ge–Sn_Ge(0)", "note": "The Ge is on or near a site of its own, 2.6 Å from the nearest part of the defect, and has 3 Ge at 2.44 Å and 1 Sn at 2.58 Å.", "r²SCAN": -0.11, "HSE06": -0.11, "PBEsol": -0.09}], "agreement": {"margin": 0.1, "all methods": {"on_each_member's_sign": {"agree": 9, "disagree": 0, "too_close_to_tell": 1}, "on_each_pair's_order": {"agree": 40, "disagree": 0, "too_close_to_tell": 5}}, "HSE06 against r²SCAN": {"on_each_member's_sign": {"agree": 10, "disagree": 0}, "on_each_pair's_order": {"agree": 41, "disagree": 0, "too_close_to_tell": 4}, "mean_difference": 0.036, "mean_absolute_difference_as_percent_of_the_mean_size": 7.7, "mean_absolute_difference_in_changes_between_members_as_percent_of_their_mean_size": 9.5}, "PBEsol against r²SCAN": {"on_each_member's_sign": {"agree": 7, "disagree": 0, "too_close_to_tell": 1}, "on_each_pair's_order": {"agree": 23, "disagree": 0, "too_close_to_tell": 5}, "mean_difference": -0.0238, "mean_absolute_difference_as_percent_of_the_mean_size": 10.1, "mean_absolute_difference_in_changes_between_members_as_percent_of_their_mean_size": 9.5}}}]}